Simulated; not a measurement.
{"material": "P-42₁m BaSe₃(101) on P2₁/c Bi₂O₃(10-1)", "family": "junctions of semiconductors and insulators", "design": {"substrate": "Bi2O3", "film": "BaSe3", "fit": 1}, "method": "One abrupt interface between two stoichiometric slabs in vacuum, at 0 K, with the film strained to the substrate. Indices are on the axes of each space group's standard setting. Each crystal was relaxed beforehand in r²SCAN+rVV10 in VASP. The learned potential PET-MAD ranked its faces and endings, and with D3 chose the arrangement, and but for magnetic metals and some other magnets set the film's thinning and inner displacements and each slab's far face, which DFT holds as they are. r²SCAN+rVV10 in our DFT code (PAW, 480 eV, dipole correction) relaxed up to 6 Å on each side of the interface, and the same atoms of each slab alone, for up to three pairs of endings. The values are those of the pair with the highest work of separation less the cost of its two cuts, which is the potential's less what the bare slabs gain in DFT. Band edges are those of the unstrained bulk crystals in HSE06, plus any spin–orbit shift, lined up by the atoms' potentials in each slab's middle, and followed to the interface along any field there. The spin–orbit shifts of Bi₂O₃ are HSE06's own, on that build. They're how far the whole zone's edges move, against the mean potential, when the coupling is turned on. The spin–orbit shifts of BaSe₃ are from r²SCAN in VASP.", "check_against_measurements": {"summary": "The valence offsets were compared with published measurements on 103 pairs, whatever face was measured, and the conduction offsets on 40, many of them derived from measured gaps. They were 0.91 and 0.93 eV off (root mean square). Half of the valence offsets were within 0.38 eV, but 19 missed by over 1 eV, and the worst by 3.9 eV. Sorted afterwards, those with a face that is said to be made neutral by a partly filled plane, or with a warning of a field, did no better than predicting no change, and those with a gap of over 6 eV were about 1.2 eV off. The work and the dipole are unchecked. About a fifth of the library was added after this comparison: most of its magnets, ordered alloys and semimetals, every crystal of over 24 atoms, and those with Pr, Nd or a noble gas.", "properties": {"valence offset": {"bar": "missed, with a mean error in a change of 0.92 eV, against a bar of 0.35 and 1.76 for predicting no change", "least_change_taken_as_resolved": "0.95 eV"}, "conduction offset": {"bar": "missed, with a mean error in a change of 0.70 eV, against a bar of 0.35 and 1.42 for predicting no change", "least_change_taken_as_resolved": "0.95 eV"}}}, "warnings": ["Nothing tests how far the two crystals would react in time, or whether this interface could be grown. Other faces, endings or oxygen contents can give very different values."], "caution": "Some of these results are doubtful; see the notes after them.", "substrate": {"formula": "Bi2O3", "space_group": "P2_1/c", "lattice_lengths_A": [5.869, 8.058, 7.445], "face": "(10-1)", "cells_in_the_ending": 1, "outer_planes_before_relaxing": "BiO, BiO at 0.7 Å, O at 1.0 Å, O₂ at 1.9 Å (the cut goes through a plane of Bi₂O₂, and leaves it partly filled, with BiO)", "on_the_relaxed_bare_face": "each element's outermost atom lies at a depth of 0.0 Å for O and 0.1 Å for Bi", "hse06_gap_eV": 2.94, "r2scan_rvv10_gap_without_spin_orbit_coupling_eV": 2.6, "spin_orbit_coupling_included": true, "bare_ionisation_energy_eV": 5.43, "bare_electron_affinity_eV": 2.49}, "film": {"formula": "BaSe3", "space_group": "P-42_1m", "lattice_lengths_A": [7.308, 7.308, 4.229], "face": "(101)", "cells_in_the_ending": 1, "outer_planes_before_relaxing": "Se, Ba at 0.6 Å, Se₂ at 1.3 Å, Se₂ at 1.8 Å", "on_the_relaxed_bare_face": "each element's outermost atom lies at a depth of 0.0 Å for Se and 0.9 Å for Ba", "note": "The lattice lengths are the unstrained crystal's, and the bare levels the strained film's.", "hse06_gap_eV": 1.85, "r2scan_rvv10_gap_without_spin_orbit_coupling_eV": 1.33, "spin_orbit_coupling_included": true, "bare_ionisation_energy_eV": 5.09, "bare_electron_affinity_eV": 3.24}, "fit": "1 cell of BaSe₃(101) on 1 of Bi₂O₃(10-1), with [010] along [101], in 60.4 Å² and 126 atoms; the film is strained by +2.6% and −4.6% in the plane and +0.7% along its normal", "values": {"valence_offset_eV": 0.71, "conduction_offset_eV": -0.37, "work_of_separation_J_per_m2": 0.68, "shortest_distance_across_A": 2.66, "interface_dipole_eV": 0.37, "alignment": "straddling (type I), with the lower conduction edge in BaSe₃ and the higher valence edge in BaSe₃"}, "standard_errors": {}, "definitions": {"valence_offset_eV": "The film's valence edge less the substrate's.", "conduction_offset_eV": "The film's conduction edge less the substrate's.", "work_of_separation_J_per_m2": "The energy to part the interface into two relaxed slabs, with the film still strained.", "shortest_distance_across_A": "The shortest distance between an atom of the substrate and one of the film.", "interface_dipole_eV": "How far joining raises the film's levels against the substrate's, from where a common vacuum level puts them."}, "search": ["the learned potential PET-MAD, with D3's dispersion, relaxed 32 placings, and has a work of separation of 0.66 J/m² for this one", "Bi₂O₃ ends, before relaxing and in one cell of its face, in BiO, BiO at 0.7 Å, O at 1.0 Å, O₂ at 1.9 Å (the cut goes through a plane of Bi₂O₂, and leaves it partly filled, with BiO)", "BaSe₃ ends, before relaxing and in one cell of its face, in Se, Ba at 0.6 Å, Se₂ at 1.3 Å, Se₂ at 1.8 Å"], "other_endings": [], "bonding": "shortest distance across 2.66 Å (Ba–O, the film's atom first); contacts within 1.17 times their covalent radii and 0.7 Å of both atoms' shortest: Ba–O 5.0 per nm² at 2.66–2.79 Å, Se–Bi 1.7 per nm² at 3.01 Å", "structure": {"cell_A": [[7.495, 0.0, 0.0], [0.0, 8.058, 0.0], [0.0, 0.0, 60.48]], "symbols": "Bi O Bi O O O O Bi Bi O O Bi Bi O O O O Bi Bi O O Bi Bi O O O O Bi Bi O O Bi Bi O O O O Bi Bi O O Bi Bi O O O O Bi Bi O O Bi Bi O O O O Bi Bi O O Bi Bi O O O O Bi O Bi Se Ba Se Se Se Se Ba Se Se Ba Se Se Se Se Ba Se Se Ba Se Se Se Se Ba Se Se Ba Se Se Se Se Ba Se Se Ba Se Se Se Se Ba Se Se Ba Se Se Se Se Ba Se Se Ba Se Se Se Se Ba Se", "substrate_atoms": 70, "positions_from_the_learned_potential_A": [[5.25, 4.45, 7.79], [7.41, 3.69, 7.67], [0.96, 5.33, 8.37], [3.08, 4.64, 8.59], [6.17, 6.12, 8.7], [2.1, 1.76, 9.76], [5.32, 3.45, 9.61], [7.37, 2.29, 9.82], [2.69, 7.83, 10.32], [0.86, 4.28, 10.21], [4.94, 0.3, 10.46], [3.2, 3.64, 10.49], [5.94, 6.57, 10.91], [0.51, 7.62, 11.13], [3.74, 5.73, 11.39], [7.14, 2.38, 12.02], [2.88, 0.34, 12.36], [4.77, 1.5, 12.57], [0.09, 4.37, 12.99], [5.9, 7.82, 13.05], [2.3, 3.8, 13.1], [0.61, 0.35, 13.14], [3.44, 5.54, 13.57], [5.35, 4.41, 13.82], [1.08, 6.44, 14.04], [4.52, 1.62, 14.79], [0.25, 3.64, 15.01], [2.16, 2.52, 15.26], [5.03, 7.69, 15.69], [3.28, 4.29, 15.72], [7.24, 0.26, 15.81], [5.49, 3.66, 15.84], [0.87, 6.55, 16.26], [2.78, 7.67, 16.51], [6.0, 5.65, 16.73], [1.94, 2.41, 17.48], [5.17, 0.38, 17.7], [7.08, 1.51, 17.95], [2.45, 4.4, 18.38], [0.71, 7.8, 18.41], [4.67, 3.77, 18.5], [2.92, 0.37, 18.53], [5.79, 5.54, 18.95], [0.2, 4.41, 19.2], [3.43, 6.44, 19.42], [6.86, 1.62, 20.17], [2.6, 3.64, 20.39], [4.5, 2.52, 20.64], [7.33, 7.69, 21.07], [5.64, 4.27, 21.09], [2.06, 0.21, 21.16], [0.35, 3.66, 21.22], [3.17, 6.51, 21.62], [5.12, 7.58, 21.92], [0.81, 5.67, 22.09], [4.31, 2.4, 22.87], [7.47, 0.41, 23.08], [1.98, 1.44, 23.26], [4.79, 4.47, 23.7], [3.02, 7.72, 23.77], [7.01, 3.82, 23.86], [5.25, 0.19, 23.95], [0.68, 5.68, 24.33], [2.55, 4.44, 24.46], [5.85, 6.36, 24.81], [1.6, 1.81, 25.44], [4.89, 3.76, 25.75], [6.91, 2.61, 25.74], [0.41, 4.4, 26.35], [2.65, 3.45, 26.35], [0.59, 2.1, 52.81], [2.06, 4.79, 51.84], [5.65, 5.17, 51.41], [3.42, 7.81, 51.42], [7.23, 6.9, 51.04], [1.88, 1.51, 50.92], [5.86, 1.7, 50.3], [4.34, 4.57, 49.53], [0.56, 4.07, 49.0], [2.06, 6.91, 48.4], [5.77, 7.21, 47.73], [3.48, 1.7, 47.63], [7.22, 0.99, 47.28], [2.0, 3.51, 47.19], [5.79, 3.86, 46.54], [4.34, 6.68, 45.91], [0.59, 6.08, 45.36], [2.05, 0.85, 44.71], [5.75, 1.19, 44.07], [3.47, 3.72, 43.97], [7.22, 3.01, 43.6], [2.0, 5.54, 43.51], [5.79, 5.88, 42.86], [4.34, 0.65, 42.22], [0.59, 0.05, 41.67], [2.05, 2.87, 41.03], [5.75, 3.21, 40.38], [3.47, 5.74, 40.28], [7.22, 5.03, 39.91], [2.0, 7.56, 39.82], [5.79, 7.9, 39.17], [4.34, 2.67, 38.54], [0.59, 2.07, 37.99], [2.05, 4.89, 37.34], [5.75, 5.23, 36.7], [3.47, 7.76, 36.6], [7.22, 7.05, 36.23], [2.0, 1.52, 36.14], [5.79, 1.87, 35.49], [4.34, 4.69, 34.85], [0.59, 4.09, 34.3], [2.05, 6.91, 33.66], [5.75, 7.25, 33.01], [3.52, 1.76, 32.91], [7.25, 1.0, 32.53], [2.03, 3.59, 32.48], [5.89, 3.94, 31.8], [4.32, 6.72, 31.17], [0.5, 6.12, 30.39], [2.14, 0.94, 30.05], [5.6, 0.92, 29.26], [3.66, 3.8, 29.42], [7.11, 2.72, 28.75], [2.32, 5.7, 28.97], [5.88, 5.74, 27.47], [4.15, 0.62, 27.4]], "relaxed_positions_A": [[5.25, 4.45, 7.79], [7.41, 3.69, 7.67], [0.96, 5.33, 8.37], [3.08, 4.64, 8.59], [6.17, 6.12, 8.7], [2.1, 1.76, 9.76], [5.32, 3.45, 9.61], [7.37, 2.29, 9.82], [2.69, 7.83, 10.32], [0.86, 4.28, 10.21], [4.94, 0.3, 10.46], [3.2, 3.64, 10.49], [5.94, 6.57, 10.91], [0.51, 7.62, 11.13], [3.74, 5.73, 11.39], [7.14, 2.38, 12.02], [2.88, 0.34, 12.36], [4.77, 1.5, 12.57], [0.09, 4.37, 12.99], [5.9, 7.82, 13.05], [2.3, 3.8, 13.1], [0.61, 0.35, 13.14], [3.44, 5.54, 13.57], [5.35, 4.41, 13.82], [1.08, 6.44, 14.04], [4.52, 1.62, 14.79], [0.25, 3.64, 15.01], [2.16, 2.52, 15.26], [5.03, 7.69, 15.69], [3.28, 4.29, 15.72], [7.24, 0.26, 15.81], [5.49, 3.66, 15.84], [0.87, 6.55, 16.26], [2.78, 7.67, 16.51], [6.0, 5.65, 16.73], [1.94, 2.41, 17.48], [5.17, 0.38, 17.7], [7.08, 1.51, 17.95], [2.45, 4.4, 18.38], [0.71, 7.8, 18.41], [4.67, 3.77, 18.5], [2.92, 0.37, 18.53], [5.79, 5.54, 18.95], [0.2, 4.41, 19.2], [3.43, 6.44, 19.42], [6.86, 1.62, 20.17], [2.6, 3.64, 20.39], [4.5, 2.52, 20.64], [7.34, 7.69, 21.06], [5.63, 4.28, 21.07], [2.06, 0.21, 21.15], [0.34, 3.67, 21.22], [3.17, 6.5, 21.61], [5.11, 7.59, 21.93], [0.8, 5.67, 22.1], [4.34, 2.42, 22.86], [7.48, 0.41, 23.07], [1.97, 1.43, 23.28], [4.78, 4.47, 23.7], [3.02, 7.72, 23.76], [7.01, 3.82, 23.86], [5.24, 0.2, 23.95], [0.67, 5.68, 24.32], [2.54, 4.42, 24.46], [5.87, 6.37, 24.8], [1.58, 1.81, 25.44], [4.89, 3.76, 25.76], [6.88, 2.61, 25.74], [0.38, 4.38, 26.34], [2.62, 3.44, 26.36], [0.62, 2.08, 52.82], [2.09, 4.76, 51.86], [5.69, 5.14, 51.42], [3.45, 7.78, 51.43], [7.26, 6.87, 51.05], [1.91, 1.48, 50.93], [5.89, 1.67, 50.31], [4.37, 4.54, 49.54], [0.59, 4.04, 49.01], [2.1, 6.88, 48.41], [5.8, 7.18, 47.74], [3.51, 1.68, 47.64], [7.25, 0.96, 47.29], [2.03, 3.49, 47.2], [5.83, 3.83, 46.56], [4.37, 6.65, 45.92], [0.62, 6.06, 45.37], [2.08, 0.82, 44.72], [5.78, 1.16, 44.08], [3.51, 3.69, 43.98], [7.25, 2.98, 43.61], [2.03, 5.51, 43.52], [5.83, 5.85, 42.87], [4.37, 0.62, 42.23], [0.62, 0.02, 41.68], [2.08, 2.84, 41.04], [5.78, 3.18, 40.39], [3.51, 5.72, 40.29], [7.25, 5.0, 39.92], [2.03, 7.53, 39.83], [5.83, 7.88, 39.19], [4.37, 2.64, 38.55], [0.62, 2.04, 38.0], [2.08, 4.86, 37.35], [5.78, 5.21, 36.71], [3.51, 7.74, 36.61], [7.25, 7.02, 36.24], [2.03, 1.49, 36.15], [5.83, 1.84, 35.5], [4.37, 4.66, 34.86], [0.62, 4.06, 34.31], [2.08, 6.88, 33.67], [5.78, 7.23, 33.02], [3.52, 1.78, 32.91], [7.25, 0.98, 32.53], [2.05, 3.6, 32.47], [5.91, 3.93, 31.77], [4.35, 6.72, 31.18], [0.52, 6.12, 30.37], [2.17, 0.94, 30.05], [5.6, 0.89, 29.25], [3.65, 3.82, 29.41], [7.11, 2.69, 28.74], [2.32, 5.72, 28.9], [5.88, 5.74, 27.46], [4.16, 0.61, 27.37]], "largest_force_eV_per_A": 0.023}, "notes_on_the_results": {"warnings": ["Bi₂O₃'s bare levels, and so the dipole, are those of its partly filled plane, and may be far from a real surface's. So may the line-up, where the crystals hardly bond.", "The comparison with measurements had no search of the whole zone, and took every spin–orbit shift from r²SCAN, so it doesn't test how the edges of Bi₂O₃ are found here."]}, "run_times": ["structure search with the learned potential PET-MAD and D3 (126 atoms): 479 s on 16 vCPUs (AMD EPYC).", "r²SCAN+rVV10 potentials and edges of a bulk crystal in our DFT code, 2 runs (8 to 20 atoms): 6 to 8 s each on 16 vCPUs (AMD EPYC).", "HSE06 band edges of a bulk crystal in our DFT code (20 atoms): 19 s on 60 vCPUs (Intel Xeon).", "HSE06 band edges of a bulk crystal in our DFT code (8 atoms): 23 s on 16 vCPUs (AMD EPYC).", "r²SCAN+rVV10 relaxation of a slab in our DFT code, 3 runs (56 to 126 atoms): 62 to 173 s each on 16 vCPUs (AMD EPYC, Intel Xeon).", "r²SCAN+rVV10 single point of a slab in our DFT code, 3 runs (56 to 126 atoms): 44 to 401 s each on 16 vCPUs (AMD EPYC, Intel Xeon).", "HSE06 band edges of Bi₂O₃, at listed points and over the zone, in our DFT code (20 atoms): 18 s on 16 vCPUs (AMD EPYC).", "HSE06 band edges of Bi₂O₃ over the zone, without and with spin–orbit coupling, each started from r²SCAN, in our DFT code (20 atoms): 169 s on 16 vCPUs (Intel Xeon).", "HSE06 band edges of BaSe₃, at listed points and over the zone, in our DFT code (8 atoms): 22 s on 16 vCPUs (Intel Xeon)."]}